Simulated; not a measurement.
{"material": "Pnma NiGe(101) on F-43m TaRuSb(110)", "family": "metals on semiconductors and insulators", "design": {"substrate": "TaRuSb", "film": "NiGe", "fit": 1}, "method": "One abrupt interface between two stoichiometric slabs in vacuum, at 0 K, with the film strained to the substrate. Indices are on the axes of each space group's standard setting. Each crystal was relaxed beforehand in r²SCAN+rVV10 in VASP. The learned potential PET-MAD ranked its faces and endings, and with D3 chose the arrangement, and but for magnetic metals and some other magnets set the film's thinning and inner displacements and each slab's far face, which DFT holds as they are. r²SCAN+rVV10 in our DFT code (PAW, 480 eV, dipole correction) relaxed up to 6 Å on each side of the interface, and the same atoms of each slab alone, for up to three pairs of endings. The values are those of the pair with the highest work of separation less the cost of its two cuts, which is the potential's less what the bare slabs gain in DFT. Band edges are those of the unstrained bulk crystals in HSE06, plus any spin–orbit shift from r²SCAN in VASP, lined up by the atoms' potentials in each slab's middle, and followed to the interface along any field there.", "check_against_measurements": {"summary": "The barriers were compared with published measurements on 249 pairs, whatever face was measured and with a pair's two barriers related by its measured gap, and were 0.45 eV off for electrons and 0.53 for holes (root mean square), with the largest misses on wide gaps. Their differences between two substrates under one metal beat predicting none, though for electrons only narrowly without the gaps of over 5 eV, but those between two metals on one substrate didn't: they were 0.44 eV off against 0.38, though 70% of those measured at 0.2 eV or more had the right sign. The works were compared with those of 62 pairs, mostly from liquid drops on ceramics or glass and then raised by 28% (the median by which the solid metals' calculated surface energies exceed their liquids' measured surface tensions), and were 0.76 J/m² too high on average, most of all on nitrides, SiC and diamond, and their differences were worse than predicting none (1.04 against 0.54 J/m²). The dipole is unchecked. Where two metals' barriers were calculated to differ by 0.65 eV or more, the measured difference was typically a third of that, so a ranking of metals is the calculation's, and may not hold in real contacts. The 25 electron barriers that were calculated at 0.6 eV or less, with 1.5 eV or more for holes, were 0.5 eV too low on average. About a fifth of the library was added after this comparison: most of its magnets, ordered alloys and semimetals, every crystal of over 24 atoms, and those with Pr, Nd or a noble gas. Eleven electron barriers with those metals, seven of them Cr's, were then 0.77 eV off, or 0.43 without Cr on BN, which was 2.2 eV too low. Three more were stopped unfinished.", "properties": {"electron barrier": {"bar": "missed, with an error in a change of substrate of 0.63 eV, against a bar of 0.40 and 1.31 for predicting no change", "least_change_taken_as_resolved": "0.65 eV"}, "hole barrier": {"bar": "missed, with an error in a change of substrate of 0.80 eV, against a bar of 0.40 and 1.71 for predicting no change", "least_change_taken_as_resolved": "0.8 eV"}}, "failed": {"a barrier's change between two metals on one substrate": "an error of 0.44 eV, against a bar of 0.40 and 0.38 for predicting no change", "work of separation": "an error in a change of 1.04 J/m², against a bar of 0.45 and 0.54 for predicting no change"}}, "known_limit": "Against measurements of liquid metals on crystals with a gap, this method's works of separation did worse than predicting no change. They are those of ideal, clean faces, and can be many times the measured ones, above all on diamond, SiC and nitrides. Our DFT code often warns that a k-mesh, which is shifted off Γ, lacks the crystal's symmetry. For 107 bulk crystals with that warning, the HSE06 gaps were within 0.1 eV of VASP's. Its effect on the slabs is untested.", "warnings": ["Nothing tests how far the two crystals would react in time, or whether this interface could be grown. Other faces, endings or oxygen contents can give very different values."], "caution": "Some of these results are doubtful; see the notes after them.", "substrate": {"formula": "TaRuSb", "space_group": "F-43m", "lattice_lengths_A": [6.141, 6.141, 6.141], "face": "(110)", "cells_in_the_ending": 1, "outer_planes_before_relaxing": "TaRuSb, TaRuSb at 2.2 Å", "on_the_relaxed_bare_face": "each element's outermost atom lies at a depth of 0.0 Å for Sb, 0.4 Å for Ru and 0.4 Å for Ta", "hse06_gap_eV": 1.25, "r2scan_rvv10_gap_without_spin_orbit_coupling_eV": 0.86, "spin_orbit_coupling_included": true, "bare_ionisation_energy_eV": 4.77, "bare_electron_affinity_eV": 3.52}, "film": {"formula": "NiGe", "space_group": "Pnma", "lattice_lengths_A": [5.315, 3.426, 5.777], "face": "(101)", "cells_in_the_ending": 1, "outer_planes_before_relaxing": "Ni₂Ge, Ge at 0.8 Å, Ge at 1.6 Å, Ni₂Ge at 2.4 Å", "on_the_relaxed_bare_face": "each element's outermost atom lies at a depth of 0.0 Å for Ge and 0.2 Å for Ni", "note": "The lattice lengths are the unstrained crystal's, and the bare levels the strained film's.", "bare_work_function_eV": 4.66}, "fit": "3 cells of NiGe(101) on 3 of TaRuSb(110), with [10-1] along [1-1-2], in 80.0 Å² and 171 atoms; the film is strained by +3.5% and −4.2% in the plane and −0.6% along its normal", "values": {"electron_barrier_eV": 0.52, "hole_barrier_eV": 0.72, "work_of_separation_J_per_m2": 3.04, "shortest_distance_across_A": 2.45, "interface_dipole_eV": 0.61}, "standard_errors": {"work_of_separation_J_per_m2": 0.14, "electron_barrier_eV": 0.03, "hole_barrier_eV": 0.03, "interface_dipole_eV": 0.13, "shortest_distance_across_A": 0.03}, "definitions": {"electron_barrier_eV": "The substrate's conduction edge less the Fermi level.", "hole_barrier_eV": "The Fermi level less the substrate's valence edge.", "work_of_separation_J_per_m2": "The energy to part the interface into two relaxed slabs, with the film still strained.", "shortest_distance_across_A": "The shortest distance between an atom of the substrate and one of the film.", "interface_dipole_eV": "How far joining raises the film's levels against the substrate's, from where a common vacuum level puts them.", "standard_errors": "Rough allowances for tied endings, a field in a slab, charge in r²SCAN's bands or a semimetal's gap on the k-mesh. They aren't statistical, and leave out the method's own error."}, "search": ["the learned potential PET-MAD, with D3's dispersion, relaxed 32 placings of 2 pairs of endings, and has a work of separation of 3.20 J/m² for this one", "TaRuSb ends, before relaxing and in one cell of its face, in TaRuSb, TaRuSb at 2.2 Å", "NiGe ends, before relaxing and in one cell of its face, in Ni₂Ge, Ge at 0.8 Å, Ge at 1.6 Å, Ni₂Ge at 2.4 Å"], "other_endings": ["in the same DFT with NiGe ending in Ge, Ni₂Ge at 0.8 Å, Ni₂Ge at 2.3 Å, which ranks 0.07 J/m² behind: electron barrier 0.58 eV, hole barrier 0.67 eV, dipole +0.87 eV and work of separation 2.77 J/m², with a bare work function of 4.97 eV for NiGe and Ge–Ru nearest across (its joined cell's furthest atom, of Ni, moved 1.36 Å; less sure, for a field in a slab, states deep in a bare slab's gap and a rearranged joined cell)", "another pair of endings ties with the first, in this ranking or in the potential's alone, so its values could have come first"], "bonding": "shortest distance across 2.45 Å (Ni–Sb, the film's atom first); contacts within 1.17 times their covalent radii and 0.7 Å of both atoms' shortest: Ni–Sb 5.0 per nm² at 2.45–2.82 Å, Ni–Ta 6.3 per nm² at 2.48–3.16 Å, Ge–Ru 5.0 per nm² at 2.50–2.93 Å, Ni–Ru 5.0 per nm² at 2.54–2.74 Å, Ge–Ta 3.8 per nm² at 2.65–2.80 Å, Ge–Sb 3.8 per nm² at 2.83–3.02 Å", "structure": {"cell_A": [[4.342, 6.141, 0.0], [-8.684, 6.141, 0.0], [0.0, 0.0, 48.0]], "symbols": "Ta Ru Sb Ta Ru Sb Ta Ru Sb Ta Ru Sb Ta Ru Sb Ta Ru Sb Ta Ru Sb Ta Ru Sb Ta Ru Sb Ta Ru Sb Ta Ru Sb Ta Ru Sb Ta Ru Sb Ta Ru Sb Ta Ru Sb Ta Ru Sb Ta Ru Sb Ta Ru Sb Ta Ru Sb Ta Ru Sb Ta Ru Sb Ta Ru Sb Ta Ru Sb Ta Ru Sb Ta Ru Sb Ta Ru Sb Ta Ru Sb Ta Ru Sb Ta Ru Sb Ta Ru Sb Ta Ru Sb Ta Ru Sb Ta Ru Sb Ni Ni Ge Ge Ge Ge Ni Ni Ni Ni Ge Ge Ge Ge Ni Ni Ni Ni Ge Ge Ge Ge Ni Ni Ni Ni Ge Ge Ge Ge Ni Ni Ni Ni Ge Ge Ge Ge Ni Ni Ni Ni Ge Ge Ge Ge Ni Ni Ni Ni Ge Ge Ge Ge Ni Ni Ni Ni Ge Ge Ge Ge Ni Ni Ni Ni Ge Ge Ge Ge Ni Ni", "substrate_atoms": 99, "positions_from_the_learned_potential_A": [[-4.34, 6.14, 7.31], [-6.51, 4.65, 7.31], [-4.34, 9.11, 7.0], [-2.17, 9.23, 9.28], [-4.34, 7.64, 9.35], [-2.17, 6.16, 9.41], [-4.34, 6.13, 11.54], [-6.51, 4.61, 11.53], [-4.34, 9.21, 11.49], [-2.17, 9.21, 13.68], [-4.34, 7.68, 13.68], [-2.17, 6.14, 13.68], [-4.34, 6.14, 15.85], [-6.51, 4.61, 15.85], [-4.34, 9.21, 15.85], [-2.17, 9.21, 18.02], [-4.34, 7.68, 18.02], [-2.17, 6.14, 18.02], [-4.34, 6.14, 20.19], [-2.17, 10.75, 20.19], [-4.34, 9.21, 20.19], [-2.17, 9.21, 22.36], [-4.34, 7.68, 22.36], [-2.17, 6.14, 22.36], [-4.35, 6.14, 24.51], [-2.18, 10.74, 24.54], [-4.35, 9.22, 24.52], [-2.14, 9.2, 26.67], [-4.38, 7.65, 26.63], [-2.17, 6.18, 26.6], [-4.3, 6.05, 28.78], [-2.18, 10.69, 28.9], [-4.38, 9.25, 28.63], [-4.34, 12.28, 7.31], [2.18, 4.65, 7.31], [0.0, 2.97, 7.0], [2.17, 3.09, 9.28], [-0.0, 1.5, 9.35], [-6.51, 6.16, 9.41], [-4.34, 12.27, 11.54], [2.17, 4.61, 11.53], [0.0, 3.07, 11.49], [2.17, 3.07, 13.68], [0.0, 1.54, 13.68], [-6.51, 6.14, 13.68], [-8.68, 6.14, 15.85], [2.17, 4.61, 15.85], [0.0, 3.07, 15.85], [2.17, 3.07, 18.02], [0.0, 1.54, 18.02], [-6.51, 6.14, 18.02], [0.0, 0.0, 20.19], [2.17, 4.61, 20.19], [0.0, 3.07, 20.19], [-6.51, 9.21, 22.36], [0.0, 1.54, 22.36], [-6.51, 6.14, 22.36], [-4.34, 12.28, 24.53], [2.17, 4.61, 24.56], [0.0, 3.07, 24.52], [2.14, 3.09, 26.69], [0.03, 1.51, 26.68], [-6.52, 6.11, 26.73], [-8.58, 6.16, 28.96], [2.2, 4.71, 28.96], [-0.07, 3.02, 28.8], [0.0, 6.14, 7.31], [-2.17, 4.65, 7.31], [0.0, 9.11, 7.0], [-2.17, 3.09, 9.28], [-0.0, 7.64, 9.35], [2.17, 6.16, 9.41], [0.0, 6.13, 11.54], [-2.17, 4.61, 11.53], [0.0, 9.21, 11.49], [-2.17, 3.07, 13.68], [0.0, 7.68, 13.68], [2.17, 6.14, 13.68], [0.0, 6.14, 15.85], [-2.17, 4.61, 15.85], [-4.34, 3.07, 15.85], [-2.17, 3.07, 18.02], [0.0, 7.68, 18.02], [2.17, 6.14, 18.02], [0.0, 6.14, 20.19], [-2.17, 4.61, 20.19], [0.0, 9.21, 20.19], [-2.17, 3.07, 22.36], [0.0, 7.68, 22.36], [2.17, 6.14, 22.36], [0.02, 6.15, 24.52], [-2.16, 4.6, 24.49], [-4.34, 3.09, 24.5], [-2.18, 3.08, 26.63], [0.02, 7.7, 26.64], [2.2, 6.15, 26.74], [-0.05, 6.15, 28.79], [-2.16, 4.63, 28.67], [0.01, 9.12, 28.93], [-1.59, 8.44, 40.84], [-2.34, 4.31, 40.76], [-2.91, 6.57, 41.0], [-4.64, 4.12, 40.23], [-0.05, 7.53, 39.41], [-1.77, 5.11, 38.68], [-2.34, 7.38, 38.56], [-3.1, 3.23, 38.51], [-3.59, 5.6, 37.12], [-0.03, 7.58, 37.06], [-4.92, 3.73, 37.02], [-2.29, 7.44, 36.25], [-2.07, 4.69, 35.53], [0.56, 8.42, 34.76], [-4.33, 4.57, 34.72], [-0.77, 6.56, 34.68], [-1.24, 8.98, 33.19], [-2.04, 4.81, 33.19], [-2.53, 7.12, 33.06], [-4.32, 4.68, 32.37], [0.35, 7.99, 31.66], [-1.49, 5.59, 30.95], [-1.86, 7.92, 30.8], [-2.79, 3.69, 30.94], [-4.48, 10.48, 40.84], [-5.24, 6.35, 40.76], [-5.81, 8.62, 41.0], [-7.54, 6.17, 40.23], [-2.95, 9.58, 39.41], [-4.66, 7.16, 38.68], [-5.23, 9.42, 38.56], [-6.0, 5.27, 38.51], [-6.49, 7.65, 37.12], [-2.92, 9.63, 37.06], [-7.81, 5.78, 37.02], [-5.19, 9.49, 36.25], [-4.95, 6.74, 35.54], [-2.33, 10.45, 34.78], [-7.22, 6.6, 34.77], [-3.64, 8.58, 34.67], [-4.11, 10.99, 33.22], [-4.88, 6.84, 33.21], [-5.42, 9.12, 33.17], [-7.17, 6.7, 32.46], [-2.53, 10.15, 31.44], [-4.21, 7.66, 30.95], [-4.84, 9.96, 30.98], [-5.69, 5.93, 30.91], [1.31, 6.39, 40.84], [0.55, 2.26, 40.76], [-0.02, 4.52, 41.0], [-1.75, 2.08, 40.23], [2.84, 5.49, 39.41], [1.13, 3.06, 38.68], [0.56, 5.33, 38.56], [-0.21, 1.18, 38.51], [-0.7, 3.55, 37.12], [2.87, 5.53, 37.06], [-2.02, 1.68, 37.02], [0.6, 5.4, 36.25], [0.82, 2.64, 35.54], [3.48, 6.34, 34.79], [-1.44, 2.51, 34.74], [2.13, 4.48, 34.69], [1.73, 6.84, 33.28], [0.88, 2.74, 33.21], [0.31, 5.02, 33.2], [-1.38, 2.59, 32.41], [3.2, 6.03, 31.47], [1.54, 3.55, 31.07], [0.92, 5.83, 31.07], [0.23, 1.66, 30.89]], "relaxed_positions_A": [[-4.34, 6.14, 7.31], [-6.51, 4.65, 7.31], [-4.34, 9.11, 7.0], [-2.17, 9.23, 9.28], [-4.34, 7.64, 9.35], [-2.17, 6.16, 9.41], [-4.34, 6.13, 11.54], [-6.51, 4.61, 11.53], [-4.34, 9.21, 11.49], [-2.17, 9.21, 13.68], [-4.34, 7.68, 13.68], [-2.17, 6.14, 13.68], [-4.34, 6.14, 15.85], [-6.51, 4.61, 15.85], [-4.34, 9.21, 15.85], [-2.17, 9.21, 18.02], [-4.34, 7.68, 18.02], [-2.17, 6.14, 18.02], [-4.34, 6.14, 20.19], [-2.17, 10.75, 20.19], [-4.34, 9.21, 20.19], [-2.17, 9.21, 22.36], [-4.34, 7.68, 22.36], [-2.17, 6.14, 22.36], [-4.36, 6.14, 24.52], [-2.18, 10.75, 24.55], [-4.35, 9.22, 24.52], [-2.16, 9.21, 26.71], [-4.38, 7.66, 26.65], [-2.17, 6.18, 26.6], [-4.3, 6.06, 28.84], [-2.21, 10.71, 28.95], [-4.39, 9.24, 28.66], [-4.34, 12.28, 7.31], [2.18, 4.65, 7.31], [0.0, 2.97, 7.0], [2.17, 3.09, 9.28], [-0.0, 1.5, 9.35], [-6.51, 6.16, 9.41], [-4.34, 12.27, 11.54], [2.17, 4.61, 11.53], [0.0, 3.07, 11.49], [2.17, 3.07, 13.68], [0.0, 1.54, 13.68], [-6.51, 6.14, 13.68], [-8.68, 6.14, 15.85], [2.17, 4.61, 15.85], [0.0, 3.07, 15.85], [2.17, 3.07, 18.02], [0.0, 1.54, 18.02], [-6.51, 6.14, 18.02], [0.0, 0.0, 20.19], [2.17, 4.61, 20.19], [0.0, 3.07, 20.19], [-6.51, 9.21, 22.36], [0.0, 1.54, 22.36], [-6.51, 6.14, 22.36], [-4.35, 12.28, 24.55], [2.17, 4.61, 24.56], [-0.0, 3.07, 24.53], [2.13, 3.09, 26.72], [0.03, 1.52, 26.71], [-6.52, 6.1, 26.75], [-8.6, 6.18, 28.99], [2.2, 4.74, 29.03], [-0.04, 3.05, 28.83], [0.0, 6.14, 7.31], [-2.17, 4.65, 7.31], [0.0, 9.11, 7.0], [-2.17, 3.09, 9.28], [-0.0, 7.64, 9.35], [2.17, 6.16, 9.41], [0.0, 6.13, 11.54], [-2.17, 4.61, 11.53], [0.0, 9.21, 11.49], [-2.17, 3.07, 13.68], [0.0, 7.68, 13.68], [2.17, 6.14, 13.68], [0.0, 6.14, 15.85], [-2.17, 4.61, 15.85], [-4.34, 3.07, 15.85], [-2.17, 3.07, 18.02], [0.0, 7.68, 18.02], [2.17, 6.14, 18.02], [0.0, 6.14, 20.19], [-2.17, 4.61, 20.19], [0.0, 9.21, 20.19], [-2.17, 3.07, 22.36], [0.0, 7.68, 22.36], [2.17, 6.14, 22.36], [0.01, 6.15, 24.53], [-2.17, 4.6, 24.5], [-4.34, 3.08, 24.51], [-2.18, 3.08, 26.66], [0.01, 7.71, 26.66], [2.18, 6.15, 26.76], [-0.09, 6.15, 28.83], [-2.16, 4.64, 28.68], [-0.03, 9.13, 28.94], [-1.56, 8.45, 40.88], [-2.31, 4.32, 40.8], [-2.88, 6.58, 41.04], [-4.61, 4.14, 40.27], [-0.02, 7.55, 39.45], [-1.74, 5.12, 38.72], [-2.31, 7.39, 38.6], [-3.07, 3.24, 38.55], [-3.56, 5.61, 37.16], [0.0, 7.59, 37.1], [-4.89, 3.74, 37.06], [-2.26, 7.45, 36.29], [-2.03, 4.73, 35.57], [0.61, 8.44, 34.83], [-4.3, 4.58, 34.77], [-0.72, 6.59, 34.72], [-1.22, 8.94, 33.27], [-2.02, 4.79, 33.23], [-2.53, 7.09, 33.09], [-4.31, 4.66, 32.43], [0.33, 7.97, 31.71], [-1.54, 5.61, 30.98], [-1.85, 7.95, 30.74], [-2.83, 3.69, 30.94], [-4.45, 10.49, 40.88], [-5.2, 6.36, 40.8], [-5.77, 8.63, 41.04], [-7.5, 6.18, 40.27], [-2.92, 9.59, 39.45], [-4.63, 7.17, 38.72], [-5.2, 9.43, 38.6], [-5.97, 5.28, 38.55], [-6.46, 7.66, 37.16], [-2.89, 9.64, 37.1], [-7.78, 5.79, 37.06], [-5.16, 9.5, 36.29], [-4.91, 6.77, 35.59], [-2.3, 10.48, 34.82], [-7.18, 6.63, 34.78], [-3.6, 8.61, 34.7], [-4.13, 11.0, 33.29], [-4.88, 6.84, 33.26], [-5.4, 9.11, 33.18], [-7.18, 6.67, 32.46], [-2.52, 10.15, 31.56], [-4.21, 7.65, 31.0], [-4.78, 9.97, 30.97], [-5.64, 5.89, 30.97], [1.34, 6.4, 40.88], [0.58, 2.27, 40.8], [0.02, 4.54, 41.04], [-1.72, 2.09, 40.27], [2.87, 5.5, 39.45], [1.16, 3.08, 38.72], [0.59, 5.34, 38.6], [-0.18, 1.19, 38.55], [-0.67, 3.56, 37.16], [2.9, 5.55, 37.1], [-1.99, 1.7, 37.06], [0.63, 5.41, 36.29], [0.87, 2.67, 35.59], [3.5, 6.38, 34.85], [-1.4, 2.55, 34.73], [2.17, 4.51, 34.72], [1.71, 6.83, 33.35], [0.9, 2.73, 33.25], [0.32, 5.0, 33.23], [-1.4, 2.55, 32.39], [3.15, 6.03, 31.48], [1.56, 3.52, 31.11], [0.88, 5.82, 31.1], [0.22, 1.66, 30.91]], "largest_force_eV_per_A": 0.018}, "notes_on_the_results": {"warnings": ["The slab of TaRuSb carries a field, by which its levels are put 0.16 eV lower at the interface than in its middle. The values are less sure for that.", "Alone, the slab of TaRuSb has states deep in its gap, as a face that isn't fully reconstructed does. Its bare levels, the dipole and the work may therefore be far from a real surface's, and so may the line-up where the crystals hardly bond."]}, "run_times": ["structure search with the learned potential PET-MAD and D3 (171 atoms): 380 s on 16 vCPUs (AMD EPYC).", "r²SCAN+rVV10 potentials and edges of a bulk crystal in our DFT code (3 atoms): 5 s on 16 vCPUs (AMD EPYC).", "HSE06 band edges of a bulk crystal in our DFT code (3 atoms): 8 s on 16 vCPUs (AMD EPYC).", "r²SCAN+rVV10 relaxation of a slab in our DFT code, 5 runs (72 to 171 atoms): 88 to 846 s each on 16 vCPUs (AMD EPYC, Intel Xeon).", "r²SCAN+rVV10 single point of a slab in our DFT code, 2 runs (171 atoms): 424 to 536 s each on 60 vCPUs (Intel Xeon).", "r²SCAN+rVV10 single point of a slab in our DFT code, 3 runs (72 to 99 atoms): 88 to 258 s each on 16 vCPUs (AMD EPYC, Intel Xeon)."]}